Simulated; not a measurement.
{"series": "Ordered monolayers: R = octadecyl; Ge–H* + R–C≡CH → Ge–CH=CHR*", "what_changes": "the face", "about": "These values are gathered from the members' own records, and the series may have further members that aren't given here. A pair of members is compared in the methods that have both. The methods disagree on it if two put it in opposite orders, each by more than any stated margin, and it's otherwise too close to tell if one is within that margin. Signs are counted likewise. A percentage is null where the mean size is within the margin. Agreement between methods doesn't show that they're right.", "quantities": [{"quantity": "the energy of the equation, per molecule, in eV", "methods_and_checks": ["Plane-wave PAW DFT in VASP 6.6.1, at 0 K with no vibrations. rev-vdW-DF2 relaxed the structures, and r²SCAN+rVV10, optB88-vdW and BEEF-vdW are single points on those. Each member's value is that of its density nearest to close packing, of up to three, leaving out any so crowded that a sparser layer is over 0.1 eV lower per molecule and lower even per area, and if possible any with an unbound molecule. Its note gives that density, which also moves its values. These calculations missed our marks against measured monolayers, as their changes of work function are off by 69 to 87%, mostly too negative, and their energies are unchecked. A second, harder search of 55 random layers found a packing over 0.1 eV lower for 3 of them, by up to 0.3 eV (16%). It moved their changes of work function, which depend strongly on the packing, by about 0.14 eV (12%) on average, and by up to 1.6 eV."], "members": [{"member": "Ge(100)-(2×1), with one H on each dimer atom", "note": "At 3.13 molecules per nm².", "rev-vdW-DF2": -3.39, "r²SCAN+rVV10": -3.51, "optB88-vdW": -4.02, "BEEF-vdW": -2.83}, {"member": "Ge(111), with one H on each top Ge atom", "note": "At 3.61 molecules per nm².", "rev-vdW-DF2": -3.4, "r²SCAN+rVV10": -3.51, "optB88-vdW": -4.03, "BEEF-vdW": -2.91}], "agreement": {"margin": 0.1, "all methods": {"on_each_member's_sign": {"agree": 2, "disagree": 0}, "on_each_pair's_order": {"agree": 0, "disagree": 0, "too_close_to_tell": 1}}, "r²SCAN+rVV10 against rev-vdW-DF2": {"on_each_member's_sign": {"agree": 2, "disagree": 0}, "on_each_pair's_order": {"agree": 0, "disagree": 0, "too_close_to_tell": 1}, "mean_difference": -0.115, "mean_absolute_difference_as_percent_of_the_mean_size": 3.4, "mean_absolute_difference_in_changes_between_members_as_percent_of_their_mean_size": null}, "optB88-vdW against rev-vdW-DF2": {"on_each_member's_sign": {"agree": 2, "disagree": 0}, "on_each_pair's_order": {"agree": 0, "disagree": 0, "too_close_to_tell": 1}, "mean_difference": -0.63, "mean_absolute_difference_as_percent_of_the_mean_size": 18.6, "mean_absolute_difference_in_changes_between_members_as_percent_of_their_mean_size": null}, "BEEF-vdW against rev-vdW-DF2": {"on_each_member's_sign": {"agree": 2, "disagree": 0}, "on_each_pair's_order": {"agree": 0, "disagree": 0, "too_close_to_tell": 1}, "mean_difference": 0.525, "mean_absolute_difference_as_percent_of_the_mean_size": 15.5, "mean_absolute_difference_in_changes_between_members_as_percent_of_their_mean_size": null}}}, {"quantity": "the change of work function, in eV", "methods_and_checks": ["Plane-wave PAW DFT in VASP 6.6.1, at 0 K with no vibrations. rev-vdW-DF2 relaxed the structures, and r²SCAN+rVV10, optB88-vdW and BEEF-vdW are single points on those. Each member's value is that of its density nearest to close packing, of up to three, leaving out any so crowded that a sparser layer is over 0.1 eV lower per molecule and lower even per area, and if possible any with an unbound molecule. Its note gives that density, which also moves its values. These calculations missed our marks against measured monolayers, as their changes of work function are off by 69 to 87%, mostly too negative, and their energies are unchecked. A second, harder search of 55 random layers found a packing over 0.1 eV lower for 3 of them, by up to 0.3 eV (16%). It moved their changes of work function, which depend strongly on the packing, by about 0.14 eV (12%) on average, and by up to 1.6 eV."], "members": [{"member": "Ge(100)-(2×1), with one H on each dimer atom", "note": "At 3.13 molecules per nm².", "rev-vdW-DF2": -0.77, "r²SCAN+rVV10": -0.78, "optB88-vdW": -0.77, "BEEF-vdW": -0.79}, {"member": "Ge(111), with one H on each top Ge atom", "note": "At 3.61 molecules per nm².", "rev-vdW-DF2": -0.86, "r²SCAN+rVV10": -0.87, "optB88-vdW": -0.87, "BEEF-vdW": -0.87}], "agreement": {"margin": 0.3, "all methods": {"on_each_member's_sign": {"agree": 2, "disagree": 0}, "on_each_pair's_order": {"agree": 0, "disagree": 0, "too_close_to_tell": 1}}, "r²SCAN+rVV10 against rev-vdW-DF2": {"on_each_member's_sign": {"agree": 2, "disagree": 0}, "on_each_pair's_order": {"agree": 0, "disagree": 0, "too_close_to_tell": 1}, "mean_difference": -0.01, "mean_absolute_difference_as_percent_of_the_mean_size": 1.2, "mean_absolute_difference_in_changes_between_members_as_percent_of_their_mean_size": null}, "optB88-vdW against rev-vdW-DF2": {"on_each_member's_sign": {"agree": 2, "disagree": 0}, "on_each_pair's_order": {"agree": 0, "disagree": 0, "too_close_to_tell": 1}, "mean_difference": -0.005, "mean_absolute_difference_as_percent_of_the_mean_size": 0.6, "mean_absolute_difference_in_changes_between_members_as_percent_of_their_mean_size": null}, "BEEF-vdW against rev-vdW-DF2": {"on_each_member's_sign": {"agree": 2, "disagree": 0}, "on_each_pair's_order": {"agree": 0, "disagree": 0, "too_close_to_tell": 1}, "mean_difference": -0.015, "mean_absolute_difference_as_percent_of_the_mean_size": 1.8, "mean_absolute_difference_in_changes_between_members_as_percent_of_their_mean_size": null}}}]}